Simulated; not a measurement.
{"property": "local vibrational modes of a defect", "host": "wurtzite GaN", "formula": "GaN", "defect": "Si on a site of Ga paired with an interstitial N", "symbol": "Si_Ga–N_i", "charge": "0", "space_group_of_the_host": "P6_3mc", "series": ["Local modes of an interstitial N paired with another defect, in wurtzite GaN", "Local modes of Si_Ga–N_i in wurtzite GaN, by charge", "Local modes of Si_Ga–N_i(0) across hosts"], "method": "Every value is calculated by DFT, and not measured, in the plane-wave PAW program VASP 6.6.1, and is in the meta-GGA r²SCAN unless it's under another method's name. The cell has 72 sites, on the lattice of r²SCAN in our DFT code, with one mean-value k-point, a cutoff of 500 eV and the PAW files Ga_d_GW, N_GW_new and Si. Each run began with a rough one in PBEsol. The form and spin that it starts from were the lowest at this charge in HSE06, in a search of many sites, shapes and spins in our DFT code, on an earlier build, in which this charge is stable for some Fermi levels. That leaves out states whose carrier spreads into the host's bands. Such a search misses a lower form in about 4% of cases. r²SCAN relaxed that start, and moved each light atom (N#1 and Si#2) by ±0.02 Å along three axes. The other force constants began as the perfect supercell's in r²SCAN, with guessed springs for new bonds. Those that a local mode needs were then calculated, by further moves along it, until at least 95% of it lay along calculated moves. That analysis is by our own code. To compare methods, the screened hybrid HSE06 and the GGAs PBEsol and RPBE were each set to relax the defect in that cell, and to move it there along the highest of those modes, up to three (only the highest of a degenerate set), allowing for a small change in their shape. All keep that one lattice. Each method's own would change its values. There is no dispersion term, spin–orbit coupling, temperature or zero-point expansion of the lattice.", "lab_check": "For modes of heavier atoms, r²SCAN passed a check against 45 measured lines in semiconductors, with none in an oxide. It found no mode for one. Its harmonic values of the rest were 2.0% off on average and 9% at worst, and its changes between defects in one host were 8% off, with the right sign in 269 of the 270 that were over 3%. HSE06 was about 2% off, and PBEsol and RPBE 3 to 4% too low. Over both H and heavier atoms, 45 isotope shifts were 4.6% off. Most of the measured lines were read in abstracts, reviews and tables, and no mode in a gap of the host's bands was among them.", "known_error": "In 95 defects in oxides, nitrides and other crystals with wide gaps, a cell of about twice this size changed local modes by 0.5% on average and 2.6% at most, but for one that relaxed otherwise. A 2×2×2 k-mesh changed those of about 120 defects by 0.2% on average and 3% at most. Harder PAW files at 950 eV changed 115 defects' modes by 0.5% on average and 7% at most. Moving every atom changed three defects' by at most 0.2%. A mode near a band's edge can count as local in one cell and not in another, and one can be missed if it's weakly localised, above all in a gap, or if it lies mostly on a displaced neighbour. Under 1,000 cm⁻¹ HSE06's values, which come from its forces, are now and then rough. ", "definitions": "A local mode here lies outside the perfect crystal's phonon bands (over 1% above their top, or in a gap and 2.5% clear of them), and has at least 30% of its kinetic energy on the light atoms and their neighbours. The defect's other atoms may have modes of their own, which are given apart, and only where they were calculated and lie over 2% above the bands. The point group is that of the atoms within about 3 Å of the defect, to 0.05 Å. Modes that it makes degenerate are given as one, at their mean, since the cell's shape and its k-points can split them, and can lower the point group too. Wavenumbers are harmonic unless they're called anharmonic, and are for each element's commonest isotope. Whether a mode shows in infrared absorption or Raman scattering isn't calculated. A light atom's force constants and own wavenumbers are with every other atom held, along its three principal axes, and aren't lines of a spectrum. Its quartiles are those of the wavenumbers among which its kinetic energy along that axis is shared once all atoms move. Inside the host's bands these are rough, since they rest mostly on the perfect crystal's force constants, and are no sharp lines. A small v is a vacancy.", "structure_in_r²SCAN": {"shape": "One Si lies on a 4-fold site of Ga, with 4 N at 1.66 to 1.79 Å. One N lies 0.77 Å from a 4-fold site of N, with 1 N at 1.45 Å, 1 Si at 1.66 Å and 1 Ga at 1.86 Å. Those two atoms are 1.66 Å apart.", "point_group": "Cs", "atoms_Å": {"N#1": "0.000 0.000 0.000", "Si#2": "-0.374 0.217 -1.603", "N#3": "-0.827 0.481 1.084", "N#4": "1.074 -0.620 -2.197", "N#5": "-1.911 -0.559 -2.082", "N#6": "-0.471 1.940 -2.079", "Ga#7": "1.298 -0.746 1.110", "N#8": "-0.459 0.271 -4.783", "Ga#9": "-0.542 2.295 1.284", "Ga#10": "-2.260 -0.665 1.283"}, "largest_force_left_eV/Å": 0.005}, "electrons_in_r²SCAN": {"net_spin_μB": 0, "least_gap_within_one_spin_at_the_k_point_eV": 2.34, "energies_of_other_net_spins_above_it_unrelaxed_eV": {"2 μB": 2.62}}, "top_of_the_host's_phonon_bands_in_r²SCAN": "742 cm⁻¹, from the force constants of a perfect cell of 156 sites. Those lack the long-range field of the longest longitudinal optical waves, which may lie higher, or in a gap. Without that field a gap among the optical bands can also close, and a mode in it then isn't listed.", "local_modes": [{"r²SCAN_wavenumber_cm⁻¹": 1158, "degeneracy": 1, "lies": "56% above the host's phonon bands", "shares_of_its_kinetic_energy": {"N#1": 0.65, "N#3": 0.25, "Si#2": 0.09}, "moves_for_a_longest_of_1": {"N#1": "0.14 -0.08 -0.99", "Si#2": "0.08 -0.05 0.24", "N#3": "-0.39 0.23 0.42", "N#4": "-0.04 0.02 0.05"}, "changes_of_bonds_with_those_moves": {"N#1–N#3": 1.46, "N#1–Si#2": -1.17, "N#1–Ga#7": 0.47, "Si#2–N#5": 0.12, "Si#2–N#6": 0.12}, "direction_of_N#1's_move": "10° from the c axis", "isotopes_in_r²SCAN": [{"change": "¹⁵N in place of ¹⁴N at N#1", "wavenumber_cm⁻¹": 1132, "shift_cm⁻¹": -25.3}, {"change": "³⁰Si in place of ²⁸Si at Si#2", "wavenumber_cm⁻¹": 1154, "shift_cm⁻¹": -3.4}, {"change": "¹⁵N in place of ¹⁴N at N#3", "wavenumber_cm⁻¹": 1149, "shift_cm⁻¹": -9.2}], "by_method_cm⁻¹": {"r²SCAN": 1158, "HSE06": 1201, "PBEsol": 1145, "RPBE": 1143}, "methods'_range_as_%_of_their_mean": 5.0}, {"r²SCAN_wavenumber_cm⁻¹": 950, "degeneracy": 1, "lies": "28% above the host's phonon bands", "shares_of_its_kinetic_energy": {"N#1": 0.61, "N#3": 0.23, "Si#2": 0.12}, "moves_for_a_longest_of_1": {"N#1": "-0.80 0.47 -0.37", "Si#2": "0.08 -0.05 0.30", "N#3": "0.38 -0.22 -0.42", "N#4": "0.01 -0.01 -0.10", "Ga#7": "0.04 -0.02 0.04"}, "changes_of_bonds_with_those_moves": {"N#1–N#3": -0.95, "N#1–Si#2": -0.91, "N#1–Ga#7": 1.03}, "direction_of_N#1's_move": "68° from the c axis", "isotopes_in_r²SCAN": [{"change": "¹⁵N in place of ¹⁴N at N#1", "wavenumber_cm⁻¹": 931, "shift_cm⁻¹": -19.3}, {"change": "³⁰Si in place of ²⁸Si at Si#2", "wavenumber_cm⁻¹": 947, "shift_cm⁻¹": -3.7}, {"change": "¹⁵N in place of ¹⁴N at N#3", "wavenumber_cm⁻¹": 943, "shift_cm⁻¹": -7.5}], "by_method_cm⁻¹": {"r²SCAN": 950, "HSE06": 971, "PBEsol": 946, "RPBE": 937}, "methods'_range_as_%_of_their_mean": 3.5}, {"r²SCAN_wavenumber_cm⁻¹": 856, "degeneracy": 1, "lies": "15% above the host's phonon bands", "motion": "It's mostly a motion of other atoms, with under a tenth of its kinetic energy on N#1 and Si#2.", "shares_of_its_kinetic_energy": {"N#3": 0.87, "Ga#9": 0.04, "Ga#10": 0.04}, "moves_for_a_longest_of_1": {"N#3": "-0.50 -0.86 0.00", "Ga#9": "0.02 0.09 0.00", "Ga#10": "0.07 0.06 0.00"}, "isotopes_in_r²SCAN": [{"change": "¹⁵N in place of ¹⁴N at N#3", "wavenumber_cm⁻¹": 831, "shift_cm⁻¹": -25.1}], "by_method_cm⁻¹": {"r²SCAN": 856, "HSE06": 861, "PBEsol": 833, "RPBE": 834}, "methods'_range_as_%_of_their_mean": 3.4}, {"r²SCAN_wavenumber_cm⁻¹": 809, "degeneracy": 1, "lies": "9% above the host's phonon bands", "motion": "It mainly stretches N#4–Si#2.", "shares_of_its_kinetic_energy": {"N#4": 0.67, "Si#2": 0.2}, "moves_for_a_longest_of_1": {"Si#2": "-0.31 0.17 0.15", "N#3": "-0.07 0.05 0.09", "N#4": "0.66 -0.38 -0.65", "N#5": "0.12 0.01 -0.01", "N#6": "0.05 -0.10 -0.02", "N#8": "0.06 -0.03 0.00"}, "changes_of_bonds_with_those_moves": {"N#1–N#3": 0.12, "Si#2–N#4": 1.32, "Si#2–N#5": -0.26, "Si#2–N#6": -0.24}, "isotopes_in_r²SCAN": [{"change": "³⁰Si in place of ²⁸Si at Si#2", "wavenumber_cm⁻¹": 804, "shift_cm⁻¹": -5.1}, {"change": "¹⁵N in place of ¹⁴N at N#4", "wavenumber_cm⁻¹": 792, "shift_cm⁻¹": -16.9}]}, {"r²SCAN_wavenumber_cm⁻¹": 769, "degeneracy": 1, "lies": "4% above the host's phonon bands, but so near them that the longest longitudinal optical waves, which the cell lacks, may reach it", "shares_of_its_kinetic_energy": {"N#5": 0.43, "N#6": 0.18, "Si#2": 0.11, "N#4": 0.04, "N#1": 0.03}, "moves_for_a_longest_of_1": {"N#1": "0.15 -0.09 0.18", "Si#2": "0.26 -0.02 0.24", "N#4": "0.15 -0.11 -0.25", "N#5": "-0.84 -0.41 -0.35", "N#6": "-0.07 0.59 -0.25", "Ga#7": "-0.04 0.03 -0.04", "N#8": "-0.06 0.00 -0.06"}, "changes_of_bonds_with_those_moves": {"N#1–Ga#7": -0.31, "Si#2–N#4": 0.11, "Si#2–N#5": 1.28, "Si#2–N#6": 0.73}, "isotopes_in_r²SCAN": [{"change": "¹⁵N in place of ¹⁴N at N#1", "wavenumber_cm⁻¹": 769, "shift_cm⁻¹": -0.8}, {"change": "³⁰Si in place of ²⁸Si at Si#2", "wavenumber_cm⁻¹": 767, "shift_cm⁻¹": -2.8}, {"change": "¹⁵N in place of ¹⁴N at N#5", "wavenumber_cm⁻¹": 764, "shift_cm⁻¹": -5.5}]}, {"r²SCAN_wavenumber_cm⁻¹": 761, "degeneracy": 1, "lies": "3% above the host's phonon bands, but so near them that the longest longitudinal optical waves, which the cell lacks, may reach it", "shares_of_its_kinetic_energy": {"N#6": 0.35, "Si#2": 0.18, "N#5": 0.12}, "moves_for_a_longest_of_1": {"N#1": "0.04 -0.02 0.05", "Si#2": "-0.20 -0.47 0.06", "N#3": "-0.05 -0.08 -0.01", "N#4": "0.08 0.06 -0.06", "N#5": "0.49 0.29 0.13", "N#6": "-0.02 0.96 -0.29", "N#8": "0.06 0.16 -0.01"}, "changes_of_bonds_with_those_moves": {"Si#2–N#5": -0.94, "Si#2–N#6": 1.45}, "isotopes_in_r²SCAN": [{"change": "³⁰Si in place of ²⁸Si at Si#2", "wavenumber_cm⁻¹": 756, "shift_cm⁻¹": -4.5}, {"change": "¹⁵N in place of ¹⁴N at N#6", "wavenumber_cm⁻¹": 750, "shift_cm⁻¹": -10.4}]}, {"r²SCAN_wavenumber_cm⁻¹": 515, "degeneracy": 1, "lies": "in the gap between the host's phonon bands, from 342 to 538 cm⁻¹", "motion": "It's mostly a motion of other atoms, with under a tenth of its kinetic energy on N#1 and Si#2.", "shares_of_its_kinetic_energy": {"N#4": 0.29, "N#6": 0.28, "N#5": 0.28}, "moves_for_a_longest_of_1": {"N#1": "-0.09 -0.05 0.00", "Si#2": "0.03 0.05 -0.03", "N#4": "-0.46 -0.89 0.04", "N#5": "-0.46 0.76 0.40", "N#6": "0.86 0.00 -0.47", "N#8": "0.00 -0.02 0.11"}}, {"r²SCAN_wavenumber_cm⁻¹": 498, "degeneracy": 1, "lies": "in the gap between the host's phonon bands, from 342 to 538 cm⁻¹", "shares_of_its_kinetic_energy": {"N#5": 0.19, "N#6": 0.19, "N#1": 0.12, "N#8": 0.1, "N#3": 0.09, "Ga#7": 0.05, "Si#2": 0.04}, "moves_for_a_longest_of_1": {"N#1": "-0.66 0.37 0.14", "Si#2": "-0.03 0.02 -0.32", "N#3": "-0.52 0.31 0.33", "N#4": "0.04 0.00 0.14", "N#5": "0.21 -0.16 -0.96", "N#6": "0.21 -0.11 -0.96", "Ga#7": "0.15 -0.08 0.14", "N#8": "0.07 -0.04 -0.71", "Ga#9": "0.01 -0.11 -0.01", "Ga#10": "0.10 0.04 -0.01"}, "changes_of_bonds_with_those_moves": {"N#1–Si#2": 0.26, "N#1–Ga#7": 0.74}, "isotopes_in_r²SCAN": [{"change": "¹⁵N in place of ¹⁴N at N#1", "wavenumber_cm⁻¹": 495, "shift_cm⁻¹": -2.1}, {"change": "³⁰Si in place of ²⁸Si at Si#2", "wavenumber_cm⁻¹": 497, "shift_cm⁻¹": -0.7}]}, {"r²SCAN_wavenumber_cm⁻¹": 410, "degeneracy": 1, "lies": "in the gap between the host's phonon bands, from 342 to 538 cm⁻¹", "shares_of_its_kinetic_energy": {"Si#2": 0.35, "N#5": 0.09, "N#4": 0.09, "Ga#7": 0.06, "N#1": 0.06, "N#6": 0.06, "Ga#10": 0.04, "Ga#9": 0.04, "N#3": 0.03}, "moves_for_a_longest_of_1": {"N#1": "0.20 0.09 -0.56", "Si#2": "-0.89 0.19 -0.41", "N#3": "0.33 -0.19 -0.15", "N#4": "-0.61 0.19 -0.29", "N#5": "-0.70 0.02 -0.17", "N#6": "-0.47 0.25 -0.20", "Ga#7": "0.20 -0.12 0.14", "N#8": "-0.05 0.02 -0.04", "Ga#9": "0.00 0.21 0.03", "Ga#10": "-0.19 -0.11 0.02"}, "changes_of_bonds_with_those_moves": {"N#1–N#3": 0.14, "N#1–Si#2": 0.12, "N#1–Ga#7": 0.5, "Si#2–N#4": 0.19, "Si#2–N#5": -0.16}, "direction_of_Si#2's_move": "66° from the c axis", "isotopes_in_r²SCAN": [{"change": "¹⁵N in place of ¹⁴N at N#1", "wavenumber_cm⁻¹": 410, "shift_cm⁻¹": -0.9}, {"change": "³⁰Si in place of ²⁸Si at Si#2", "wavenumber_cm⁻¹": 406, "shift_cm⁻¹": -4.8}]}, {"r²SCAN_wavenumber_cm⁻¹": 409, "degeneracy": 1, "lies": "in the gap between the host's phonon bands, from 342 to 538 cm⁻¹", "shares_of_its_kinetic_energy": {"Si#2": 0.42, "N#6": 0.11, "N#1": 0.08, "N#5": 0.08, "N#4": 0.06}, "moves_for_a_longest_of_1": {"N#1": "0.28 0.54 0.12", "Si#2": "-0.31 -0.95 0.08", "N#3": "-0.04 0.05 0.06", "N#4": "-0.12 -0.52 0.07", "N#5": "-0.29 -0.53 0.09", "N#6": "-0.10 -0.71 -0.02", "Ga#7": "-0.05 0.01 -0.04", "Ga#9": "0.01 -0.05 0.00"}, "changes_of_bonds_with_those_moves": {"N#1–Ga#7": -0.11, "Si#2–N#5": -0.2, "Si#2–N#6": 0.25}, "direction_of_Si#2's_move": "85° from the c axis", "isotopes_in_r²SCAN": [{"change": "¹⁵N in place of ¹⁴N at N#1", "wavenumber_cm⁻¹": 407, "shift_cm⁻¹": -1.1}, {"change": "³⁰Si in place of ²⁸Si at Si#2", "wavenumber_cm⁻¹": 403, "shift_cm⁻¹": -6.0}]}, {"r²SCAN_wavenumber_cm⁻¹": 397, "degeneracy": 1, "lies": "in the gap between the host's phonon bands, from 342 to 538 cm⁻¹", "shares_of_its_kinetic_energy": {"Si#2": 0.2, "N#3": 0.17, "Ga#9": 0.14, "Ga#10": 0.13, "N#4": 0.06, "N#1": 0.04, "N#5": 0.03, "N#6": 0.03}, "moves_for_a_longest_of_1": {"N#1": "0.23 -0.15 -0.41", "Si#2": "0.51 -0.25 -0.51", "N#3": "0.78 -0.46 0.42", "N#4": "0.51 -0.28 -0.17", "N#5": "0.30 -0.12 -0.26", "N#6": "0.27 -0.15 -0.25", "Ga#7": "0.05 -0.03 -0.07", "Ga#9": "0.00 0.40 0.04", "Ga#10": "-0.34 -0.20 0.03"}, "changes_of_bonds_with_those_moves": {"N#1–N#3": 0.2, "Si#2–N#4": -0.11}, "direction_of_Si#2's_move": "48° from the c axis", "isotopes_in_r²SCAN": [{"change": "¹⁵N in place of ¹⁴N at N#1", "wavenumber_cm⁻¹": 396, "shift_cm⁻¹": -0.6}, {"change": "³⁰Si in place of ²⁸Si at Si#2", "wavenumber_cm⁻¹": 394, "shift_cm⁻¹": -3.0}]}], "light_atoms_in_r²SCAN": [{"atom": "N#1", "neighbours_Å": {"N#3": 1.446, "Si#2": 1.661, "Ga#7": 1.864}, "principal_axes": [{"axis": "0.08 -0.05 1.00", "force_constant_eV/Å²": 50.1, "own_wavenumber_cm⁻¹": 986, "quartiles_cm⁻¹": [770, 1160, 1160]}, {"axis": "0.86 -0.50 -0.09", "force_constant_eV/Å²": 31.6, "own_wavenumber_cm⁻¹": 783, "quartiles_cm⁻¹": [500, 950, 950]}, {"axis": "0.50 0.87 0.00", "force_constant_eV/Å²": 5.07, "own_wavenumber_cm⁻¹": 314, "quartiles_cm⁻¹": [280, 280, 300]}]}, {"atom": "Si#2", "neighbours_Å": {"N#1": 1.661, "N#4": 1.774, "N#5": 1.787, "N#6": 1.79}, "principal_axes": [{"axis": "-0.31 0.17 -0.94", "force_constant_eV/Å²": 43.9, "own_wavenumber_cm⁻¹": 653, "quartiles_cm⁻¹": [410, 520, 770]}, {"axis": "0.82 -0.45 -0.35", "force_constant_eV/Å²": 30.5, "own_wavenumber_cm⁻¹": 545, "quartiles_cm⁻¹": [400, 410, 650]}, {"axis": "0.48 0.88 0.00", "force_constant_eV/Å²": 26.6, "own_wavenumber_cm⁻¹": 509, "quartiles_cm⁻¹": [410, 410, 640]}]}], "bonds_by_method_Å": {"N#1–N#3": {"r²SCAN": 1.446, "HSE06": 1.432, "PBEsol": 1.434, "RPBE": 1.445}, "Si#2–N#1": {"r²SCAN": 1.661, "HSE06": 1.661, "PBEsol": 1.674, "RPBE": 1.669}}, "host_crystal": {"primitive_cell_Å": ["3.1839 0.0000 0.0000", "-1.5920 2.7574 0.0000", "0.0000 0.0000 5.1846"], "supercell_matrices": {"72 sites": [[-2, 1, 1], [2, -1, 1], [3, 3, 1]]}}, "run_times": ["r²SCAN relaxation, force constants and local modes, in VASP, in the small cell (73 atoms): 9,444 s on 16 vCPUs (Intel Xeon).", "HSE06 relaxation and displacements, in VASP, in the small cell (73 atoms): 2,837 s on 32 vCPUs (Intel Xeon).", "PBEsol relaxation and displacements, in VASP, in the small cell (73 atoms): 664 s on 16 vCPUs (AMD EPYC).", "RPBE relaxation and displacements, in VASP, in the small cell (73 atoms): 419 s on 16 vCPUs (AMD EPYC).", "r²SCAN single point at another spin, in VASP, in the small cell (73 atoms): 286 s on 16 vCPUs (AMD EPYC)."]}